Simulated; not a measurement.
{"property": "local vibrational modes of a defect", "host": "wurtzite GaN", "formula": "GaN", "defect": "Na on a site of Ga", "symbol": "Na_Ga", "charge": "+1", "space_group_of_the_host": "P6_3mc", "series": ["Local modes of an atom on a site of Ga in wurtzite GaN", "Local modes of Na_Ga in wurtzite GaN, by charge", "Local modes of Na_Ga(+1) across hosts"], "method": "Every value is calculated by DFT, and not measured, in the plane-wave PAW program VASP 6.6.1, and is in the meta-GGA r²SCAN unless it's under another method's name. The cell has 72 sites, on the lattice of r²SCAN in our DFT code, with one mean-value k-point, a cutoff of 500 eV and the PAW files Ga_d_GW, N_GW_new and Na_pv. Its charge has a uniform background, and its forces no correction for that. Each run began with a rough one in PBEsol, from neutral atoms, whose mismatch in charge can set off a BRMIX warning there. The form and spin that it starts from were the lowest at this charge in HSE06, in a search of many sites, shapes and spins in our DFT code, in which this charge is stable for some Fermi levels. That leaves out states whose carrier spreads into the host's bands. Such a search misses a lower form in about 4% of cases. r²SCAN relaxed that start, and moved the light atom (Na#1) by ±0.02 Å along three axes. The other force constants began as the perfect supercell's in r²SCAN, with guessed springs for new bonds. Those that a local mode needs were then calculated, by further moves along it, until at least 95% of it lay along calculated moves. That analysis is by our own code. To compare methods, the screened hybrid HSE06 and the GGAs PBEsol and RPBE were each set to relax the defect in that cell, and to move it there along the highest of those modes, up to three (only the highest of a degenerate set), allowing for a small change in their shape. All keep that one lattice. Each method's own would change its values. There is no dispersion term, spin–orbit coupling, temperature or zero-point expansion of the lattice.", "lab_check": "For modes of heavier atoms, r²SCAN passed a check against 45 measured lines in semiconductors, with none in an oxide. It found no mode for one. Its harmonic values of the rest were 2.0% off on average and 9% at worst, and its changes between defects in one host were 8% off, with the right sign in 269 of the 270 that were over 3%. HSE06 was about 2% off, and PBEsol and RPBE 3 to 4% too low. Over both H and heavier atoms, 45 isotope shifts were 4.6% off. Most of the measured lines were read in abstracts, reviews and tables, and no mode in a gap of the host's bands was among them.", "known_error": "In 95 defects in oxides, nitrides and other crystals with wide gaps, a cell of about twice this size changed local modes by 0.5% on average and 2.6% at most, but for one that relaxed otherwise. A 2×2×2 k-mesh changed those of about 120 defects by 0.2% on average and 3% at most. Harder PAW files at 950 eV changed 115 defects' modes by 0.5% on average and 7% at most. Moving every atom changed three defects' by at most 0.2%. A mode near a band's edge can count as local in one cell and not in another, and one can be missed if it's weakly localised, above all in a gap, or if it lies mostly on a displaced neighbour. Under 1,000 cm⁻¹ HSE06's values, which come from its forces, are now and then rough. ", "definitions": "A local mode here lies outside the perfect crystal's phonon bands (over 1% above their top, or in a gap and 2.5% clear of them), and has at least 30% of its kinetic energy on the light atoms and their neighbours. The defect's other atoms may have modes of their own, which are given apart, and only where they were calculated and lie over 2% above the bands. The point group is that of the atoms within about 3 Å of the defect, to 0.05 Å. Modes that it makes degenerate are given as one, at their mean, since the cell's shape and its k-points can split them, and can lower the point group too. Wavenumbers are harmonic unless they're called anharmonic, and are for each element's commonest isotope. Whether a mode shows in infrared absorption or Raman scattering isn't calculated. A light atom's force constants and own wavenumbers are with every other atom held, along its three principal axes, and aren't lines of a spectrum. Its quartiles are those of the wavenumbers among which its kinetic energy along that axis is shared once all atoms move. Inside the host's bands these are rough, since they rest mostly on the perfect crystal's force constants, and are no sharp lines. A small v is a vacancy.", "notes": ["In the search another spin lay within about 0.1 eV, so its spin is undecided."], "structure_in_r²SCAN": {"shape": "One Na lies on a 4-fold site of Ga, with 4 N at 2.21 to 2.24 Å.", "point_group": "C3v", "atoms_Å": {"Na#1": "0.000 0.000 0.000", "N#2": "1.823 1.041 -0.682", "N#3": "0.009 -2.101 -0.685", "N#4": "-1.820 1.053 -0.687", "N#5": "0.008 0.003 2.244"}, "largest_force_left_eV/Å": 0.01}, "electrons_in_r²SCAN": {"net_spin_μB": 3, "moments_in_the_atoms'_spheres_μB": {"N#2": 0.39, "N#3": 0.45, "N#4": 0.44, "N#5": 0.43}, "least_gap_within_one_spin_at_the_k_point_eV": 0.57, "energies_of_other_net_spins_above_it_unrelaxed_eV": {"1 μB": 0.13, "5 μB": 3.65}}, "top_of_the_host's_phonon_bands_in_r²SCAN": "742 cm⁻¹, from the force constants of a perfect cell of 156 sites. Those lack the long-range field of the longest longitudinal optical waves, which may lie higher, or in a gap. Without that field a gap among the optical bands can also close, and a mode in it then isn't listed.", "local_modes": [{"r²SCAN_wavenumber_cm⁻¹": 479, "degeneracy": 2, "split_in_this_cell_into_cm⁻¹": [481, 476], "lies": "in the gap between the host's phonon bands, from 342 to 538 cm⁻¹", "shares_of_its_kinetic_energy": {"N#2": 0.31, "N#3": 0.25, "N#4": 0.2, "Na#1": 0.14}, "by_method_cm⁻¹": {"r²SCAN": 481, "HSE06": 471, "PBEsol": 464, "RPBE": 483}, "methods'_range_as_%_of_their_mean": 3.8}, {"r²SCAN_wavenumber_cm⁻¹": 466, "degeneracy": 1, "lies": "in the gap between the host's phonon bands, from 342 to 538 cm⁻¹", "motion": "It's mostly a motion of other atoms, with under a tenth of its kinetic energy on Na#1.", "shares_of_its_kinetic_energy": {"N#4": 0.35, "N#3": 0.24, "N#2": 0.13, "N#5": 0.07, "Na#1": 0.06}, "moves_for_a_longest_of_1": {"Na#1": "0.09 0.01 0.32", "N#2": "0.50 0.28 -0.22", "N#3": "-0.01 -0.79 -0.29", "N#4": "-0.82 0.46 -0.34", "N#5": "0.01 -0.01 -0.44"}, "changes_of_bonds_with_those_moves": {"Na#1–N#2": 0.63, "Na#1–N#3": 0.95, "Na#1–N#4": 1.17, "Na#1–N#5": -0.76}, "by_method_cm⁻¹": {"r²SCAN": 466, "HSE06": 458, "PBEsol": 451, "RPBE": 466}, "methods'_range_as_%_of_their_mean": 3.2}, {"r²SCAN_wavenumber_cm⁻¹": 456, "degeneracy": 1, "lies": "in the gap between the host's phonon bands, from 342 to 538 cm⁻¹", "motion": "It's mostly a motion of other atoms, with under a tenth of its kinetic energy on Na#1.", "shares_of_its_kinetic_energy": {"N#5": 0.72, "Na#1": 0.05, "N#3": 0.03, "N#4": 0.03}, "moves_for_a_longest_of_1": {"Na#1": "0.01 0.01 -0.20", "N#2": "0.13 0.08 -0.05", "N#3": "0.00 -0.20 -0.06", "N#4": "-0.16 0.09 -0.05", "N#5": "0.00 0.00 1.00"}, "changes_of_bonds_with_those_moves": {"Na#1–N#3": 0.16, "Na#1–N#4": 0.14, "Na#1–N#5": 1.2}, "isotopes_in_r²SCAN": [{"change": "¹⁵N in place of ¹⁴N at N#5", "wavenumber_cm⁻¹": 445, "shift_cm⁻¹": -11.7}], "by_method_cm⁻¹": {"r²SCAN": 456, "HSE06": 449, "PBEsol": 440, "RPBE": 455}, "methods'_range_as_%_of_their_mean": 3.5}], "light_atoms_in_r²SCAN": [{"atom": "Na#1", "neighbours_Å": {"N#2": 2.207, "N#3": 2.21, "N#4": 2.212, "N#5": 2.244}, "principal_axes": [{"axis": "-0.79 -0.61 0.04", "force_constant_eV/Å²": 6.7, "own_wavenumber_cm⁻¹": 282, "quartiles_cm⁻¹": [190, 240, 300]}, {"axis": "-0.61 0.79 0.01", "force_constant_eV/Å²": 6.54, "own_wavenumber_cm⁻¹": 278, "quartiles_cm⁻¹": [190, 230, 280]}, {"axis": "0.04 0.01 1.00", "force_constant_eV/Å²": 5.4, "own_wavenumber_cm⁻¹": 253, "quartiles_cm⁻¹": [140, 240, 270]}]}], "bonds_by_method_Å": {"mean from Na#1 to N#2, N#3, N#4 and N#5": {"r²SCAN": 2.218, "HSE06": 2.23, "PBEsol": 2.224, "RPBE": 2.208}}, "host_crystal": {"primitive_cell_Å": ["3.1839 0.0000 0.0000", "-1.5920 2.7574 0.0000", "0.0000 0.0000 5.1846"], "supercell_matrices": {"72 sites": [[-2, 1, 1], [2, -1, 1], [3, 3, 1]]}}, "run_times": ["r²SCAN relaxation, force constants and local modes, in VASP, in the small cell (72 atoms): 7,549 s on 16 vCPUs (AMD EPYC).", "HSE06 relaxation and displacements, in VASP, in the small cell (72 atoms): 5,901 s on 32 vCPUs (Intel Xeon).", "PBEsol relaxation and displacements, in VASP, in the small cell (72 atoms): 1,399 s on 16 vCPUs (AMD EPYC).", "RPBE relaxation and displacements, in VASP, in the small cell (72 atoms): 910 s on 16 vCPUs (AMD EPYC).", "r²SCAN single point at another spin, in VASP, in the small cell, 2 runs (72 atoms): 163 to 172 s each on 16 vCPUs (AMD EPYC)."]}